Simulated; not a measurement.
{"material": "Pn-3m Cu₂O(110) on I-42m Cu₂CdSiTe₄(110)", "family": "junctions of semiconductors and insulators", "design": {"substrate": "Cu2CdSiTe4", "film": "Cu2O", "fit": 1}, "method": "One abrupt interface between two stoichiometric slabs in vacuum, at 0 K, with the film strained to the substrate. Indices are on the axes of each space group's standard setting. Each crystal was relaxed beforehand in r²SCAN+rVV10 in VASP. The learned potential PET-MAD ranked its faces and endings, and with D3 chose the arrangement, and but for magnetic metals and some other magnets set the film's thinning and inner displacements and each slab's far face, which DFT holds as they are. r²SCAN+rVV10 in our DFT code (PAW, 480 eV, dipole correction) relaxed up to 6 Å on each side of the interface, and the same atoms of each slab alone, for up to three pairs of endings. The values are those of the pair with the highest work of separation less the cost of its two cuts, which is the potential's less what the bare slabs gain in DFT. That pair's bare film is then compared, by its shape, with a table, made once beforehand, of the substrates that this library's calculations relaxed for the same cut of its face. Here the most like of them lies clearly above the lowest in a cell that tiles this one, of those with no more paired anions. So the film is also started from that lowest slab, strained to fit, and relaxed and run in the same way as the search's. It ends 0.30 J/m² lower, so the work of separation, the film's bare levels and the dipole are that film's. The field that carries the film's band edges to the interface in the joined cell is still fitted with the search's own film. Band edges are those of the unstrained bulk crystals in HSE06, plus any spin–orbit shift, lined up by the atoms' potentials in each slab's middle, and followed to the interface along any field there. The spin–orbit shifts of Cu₂CdSiTe₄ and Cu₂O are from r²SCAN in VASP.", "check_against_measurements": {"summary": "The valence offsets were compared with published measurements on 103 pairs, whatever face was measured, and the conduction offsets on 40, many of them derived from measured gaps. They were 0.91 and 0.93 eV off (root mean square). Half of the valence offsets were within 0.38 eV, but 19 missed by over 1 eV, and the worst by 3.9 eV. Sorted afterwards, those with a face that is said to be made neutral by a partly filled plane, or with a warning of a field, did no better than predicting no change, and those with a gap of over 6 eV were about 1.2 eV off. The work and the dipole are unchecked. About a fifth of the library was added after this comparison: most of its magnets, ordered alloys and semimetals, every crystal of over 24 atoms, and those with Pr, Nd or a noble gas.", "properties": {"valence offset": {"bar": "missed, with a mean error in a change of 0.92 eV, against a bar of 0.35 and 1.76 for predicting no change", "least_change_taken_as_resolved": "0.95 eV"}, "conduction offset": {"bar": "missed, with a mean error in a change of 0.70 eV, against a bar of 0.35 and 1.42 for predicting no change", "least_change_taken_as_resolved": "0.95 eV"}}}, "known_limit": "Our DFT code often warns that a k-mesh, which is shifted off Γ, lacks the crystal's symmetry. For 107 bulk crystals with that warning, the HSE06 gaps were within 0.1 eV of VASP's. Its effect on the slabs is untested.", "warnings": ["Nothing tests how far the two crystals would react in time, or whether this interface could be grown. Other faces, endings or oxygen contents can give very different values."], "caution": "Some of these results are doubtful; see the notes after them.", "substrate": {"formula": "Cu2CdSiTe4", "space_group": "I-42m", "lattice_lengths_A": [6.119, 6.119, 11.788], "face": "(110)", "cells_in_the_ending": 1, "outer_planes_before_relaxing": "CuTe, CdSiTe₂ at 2.2 Å (the cut goes through a plane of Cu₂Te₂, and leaves it partly filled, with CuTe)", "on_the_relaxed_bare_face": "each element's outermost atom lies at a depth of 0.0 Å for Te, 0.8 Å for Cu, 2.1 Å for Si and 2.8 Å for Cd", "hse06_gap_eV": 1.14, "r2scan_rvv10_gap_without_spin_orbit_coupling_eV": 0.75, "spin_orbit_coupling_included": true, "bare_ionisation_energy_eV": 5.29, "bare_electron_affinity_eV": 4.15}, "film": {"formula": "Cu2O", "space_group": "Pn-3m", "lattice_lengths_A": [4.24, 4.24, 4.24], "face": "(110)", "cells_in_the_ending": 1, "outer_planes_before_relaxing": "Cu, Cu₂O₂ at 1.5 Å, Cu₂ at 3.0 Å (the cut goes through a plane of Cu₂, and leaves it partly filled, with Cu)", "on_the_relaxed_bare_face": "each element's outermost atom lies at a depth of 0.0 Å for O and 0.2 Å for Cu", "note": "The lattice lengths are the unstrained crystal's, and the bare levels the strained film's.", "hse06_gap_eV": 1.95, "r2scan_rvv10_gap_without_spin_orbit_coupling_eV": 0.79, "spin_orbit_coupling_included": true, "bare_ionisation_energy_eV": 5.6, "bare_electron_affinity_eV": 3.65}, "fit": "2 cells of Cu₂O(110) on 1 of Cu₂CdSiTe₄(110), with [1-1-1] along [1-11], in 51.0 Å² and 144 atoms; the film is strained by +2.1% and −1.7% in the plane and −0.2% along its normal", "values": {"valence_offset_eV": -0.38, "conduction_offset_eV": 0.43, "work_of_separation_J_per_m2": 0.78, "shortest_distance_across_A": 1.91, "interface_dipole_eV": -0.07, "alignment": "straddling (type I), with the lower conduction edge in Cu₂CdSiTe₄ and the higher valence edge in Cu₂CdSiTe₄"}, "standard_errors": {}, "definitions": {"valence_offset_eV": "The film's valence edge less the substrate's.", "conduction_offset_eV": "The film's conduction edge less the substrate's.", "work_of_separation_J_per_m2": "The energy to part the interface into two relaxed slabs, with the film still strained.", "shortest_distance_across_A": "The shortest distance between an atom of the substrate and one of the film.", "interface_dipole_eV": "How far joining raises the film's levels against the substrate's, from where a common vacuum level puts them."}, "search": ["the learned potential PET-MAD, with D3's dispersion, relaxed 32 placings, and has a work of separation of 1.20 J/m² for this one, against its own bare slabs", "Cu₂CdSiTe₄ ends, before relaxing and in one cell of its face, in CuTe, CdSiTe₂ at 2.2 Å (the cut goes through a plane of Cu₂Te₂, and leaves it partly filled, with CuTe)", "Cu₂O ends, before relaxing and in one cell of its face, in Cu, Cu₂O₂ at 1.5 Å, Cu₂ at 3.0 Å (the cut goes through a plane of Cu₂, and leaves it partly filled, with Cu)"], "other_endings": [], "bonding": "shortest distance across 1.91 Å (O–Cu, the film's atom first); contacts within 1.17 times their covalent radii and 0.7 Å of both atoms' shortest: O–Cu 2.0 per nm² at 1.91 Å, Cu–Te 7.8 per nm² at 2.49–2.91 Å, Cu–Cu 2.0 per nm² at 2.60 Å, Cu–Cd 2.0 per nm² at 2.62 Å", "structure": {"cell_A": [[7.312, 0.0, 0.0], [-2.19, 6.976, 0.0], [0.0, 0.0, 64.0]], "symbols": "Cu Te Cd Si Te Te Te Cu Cu Te Cd Si Te Te Te Cu Cu Te Cd Si Te Te Te Cu Cu Te Cd Si Te Te Te Cu Cu Te Cd Si Te Te Te Cu Cu Te Cd Si Te Te Te Cu Cu Cu Cu O O Cu Cu Cu Cu O O Cu Cu Cu Cu O O Cu Cu Cu Cu O O Cu Cu Cu Cu O O Cu Cu Cu Cu O O Cu Cu Cu Cu O O Cu Cu Cu Cu O O Cu Cu Cu Cu O O Cu Cu Cu Cu O O Cu Cu Cu Cu O O Cu Cu Cu Cu O O Cu Cu Cu Cu O O Cu Cu Cu Cu O O Cu Cu Cu Cu O O Cu Cu Cu Cu O O Cu", "substrate_atoms": 48, "positions_from_the_learned_potential_A": [[4.3, 0.52, 8.25], [6.52, 0.99, 7.44], [3.1, 3.41, 10.25], [7.3, 0.01, 9.55], [2.47, 0.71, 9.83], [5.47, 4.47, 9.38], [6.12, 0.95, 11.64], [6.07, 3.55, 11.71], [1.59, 6.96, 11.92], [1.24, 4.43, 12.06], [7.31, 0.0, 14.01], [2.56, 3.49, 14.01], [5.02, 4.15, 14.01], [2.67, 0.94, 14.01], [1.28, 4.43, 16.0], [3.66, 0.0, 16.18], [6.22, 3.49, 16.18], [6.03, 0.94, 16.35], [2.56, 3.49, 18.34], [7.31, 0.0, 18.34], [2.46, 0.66, 18.34], [5.23, 4.43, 18.34], [6.03, 0.94, 20.33], [6.22, 3.49, 20.5], [3.66, 0.0, 20.5], [1.28, 4.43, 20.68], [7.31, 0.0, 22.67], [2.56, 3.49, 22.67], [5.02, 4.15, 22.67], [2.67, 0.94, 22.67], [1.28, 4.43, 24.65], [3.66, 0.0, 24.83], [6.22, 3.49, 24.83], [6.03, 0.94, 25.01], [2.56, 3.49, 26.99], [7.31, 0.0, 26.99], [2.46, 0.66, 26.99], [5.23, 4.43, 26.99], [6.04, 0.92, 29.07], [6.16, 3.49, 29.21], [3.62, 0.02, 29.21], [1.23, 4.44, 29.15], [7.12, 0.26, 31.7], [2.59, 3.42, 31.03], [4.96, 4.27, 31.42], [2.79, 0.96, 31.5], [1.17, 4.63, 32.68], [-0.68, 3.06, 33.29], [5.76, 2.7, 56.56], [6.08, 0.5, 55.77], [3.57, 2.33, 55.76], [-0.51, 4.11, 55.87], [3.12, 4.07, 55.9], [3.78, 4.95, 54.45], [-1.03, 3.37, 54.23], [3.69, 2.33, 52.89], [6.05, 0.6, 52.89], [4.42, 5.82, 52.94], [5.54, 2.37, 52.87], [6.19, 3.26, 51.42], [3.82, 5.0, 51.42], [6.1, 0.64, 49.93], [3.73, 2.39, 49.93], [-0.49, 4.12, 49.92], [3.19, 4.14, 49.93], [3.82, 5.0, 48.43], [6.2, 3.26, 48.43], [3.72, 2.38, 46.93], [6.1, 0.64, 46.93], [4.45, 5.86, 46.93], [5.56, 2.4, 46.93], [6.19, 3.26, 45.44], [3.82, 5.0, 45.44], [6.1, 0.64, 43.94], [3.73, 2.39, 43.94], [-0.49, 4.12, 43.94], [3.19, 4.14, 43.94], [3.82, 5.0, 42.45], [6.2, 3.26, 42.45], [3.72, 2.38, 40.95], [6.1, 0.64, 40.95], [4.45, 5.86, 40.95], [5.56, 2.4, 40.95], [6.19, 3.26, 39.46], [3.82, 5.0, 39.45], [6.11, 0.65, 38.03], [3.75, 2.46, 37.97], [-0.51, 4.06, 37.94], [3.18, 4.2, 37.94], [3.82, 5.08, 36.45], [6.22, 3.22, 36.39], [3.82, 2.4, 35.06], [6.25, 0.7, 34.76], [4.42, 5.88, 34.91], [5.63, 2.44, 34.83], [1.16, 1.32, 33.61], [1.01, 6.19, 56.56], [1.33, 3.99, 55.77], [-1.19, 5.82, 55.76], [4.24, 0.62, 55.87], [0.56, 0.58, 55.9], [1.22, 1.46, 54.45], [1.53, 6.86, 54.23], [-1.06, 5.81, 52.89], [1.3, 4.09, 52.89], [1.86, 2.34, 52.94], [0.78, 5.86, 52.87], [1.44, 6.74, 51.42], [1.26, 1.51, 51.42], [1.35, 4.12, 49.93], [-1.02, 5.87, 49.93], [4.26, 0.63, 49.92], [0.63, 0.65, 49.93], [1.26, 1.51, 48.43], [1.44, 6.75, 48.43], [-1.03, 5.87, 46.93], [1.35, 4.13, 46.93], [1.89, 2.37, 46.93], [0.81, 5.88, 46.93], [1.44, 6.74, 45.44], [1.26, 1.51, 45.44], [1.35, 4.12, 43.94], [-1.02, 5.87, 43.94], [4.26, 0.63, 43.94], [0.63, 0.65, 43.94], [1.26, 1.51, 42.45], [1.44, 6.75, 42.45], [-1.03, 5.87, 40.95], [1.35, 4.13, 40.95], [1.89, 2.37, 40.95], [0.81, 5.88, 40.95], [1.44, 6.74, 39.46], [1.26, 1.51, 39.45], [1.34, 4.11, 37.96], [-1.05, 5.81, 37.98], [4.29, 0.72, 38.04], [0.62, 0.6, 38.01], [1.34, 1.44, 36.54], [1.39, 6.73, 36.65], [-1.08, 5.91, 35.16], [1.36, 4.04, 35.3], [2.0, 2.27, 35.07], [0.71, 5.79, 35.31], [3.42, 4.71, 33.76]], "relaxed_positions_A": [[4.3, 0.52, 8.25], [6.52, 0.99, 7.44], [3.1, 3.41, 10.25], [7.3, 0.01, 9.55], [2.47, 0.71, 9.83], [5.47, 4.47, 9.38], [6.12, 0.95, 11.64], [6.07, 3.55, 11.71], [1.59, 6.96, 11.92], [1.24, 4.43, 12.06], [7.31, 0.0, 14.01], [2.56, 3.49, 14.01], [5.02, 4.15, 14.01], [2.67, 0.94, 14.01], [1.28, 4.43, 16.0], [3.66, 0.0, 16.18], [6.22, 3.49, 16.18], [6.03, 0.94, 16.35], [2.56, 3.49, 18.34], [7.31, 0.0, 18.34], [2.46, 0.66, 18.34], [5.23, 4.43, 18.34], [6.03, 0.94, 20.33], [6.22, 3.49, 20.5], [3.66, 0.0, 20.5], [1.28, 4.43, 20.68], [7.31, 0.0, 22.67], [2.56, 3.49, 22.67], [5.02, 4.15, 22.67], [2.67, 0.94, 22.67], [1.28, 4.43, 24.65], [3.66, 0.0, 24.83], [6.22, 3.49, 24.83], [6.03, 0.94, 25.01], [2.56, 3.49, 26.99], [7.31, 0.0, 26.99], [2.46, 0.66, 26.99], [5.23, 4.43, 26.99], [6.03, 0.93, 29.06], [6.16, 3.51, 29.2], [3.6, 0.03, 29.21], [1.23, 4.45, 29.14], [7.25, 0.14, 31.57], [2.57, 3.44, 31.02], [4.99, 4.21, 31.42], [2.8, 0.96, 31.52], [1.17, 4.65, 32.69], [-0.66, 3.14, 33.43], [5.78, 2.72, 56.59], [6.11, 0.51, 55.79], [3.59, 2.34, 55.79], [-0.48, 4.12, 55.89], [3.15, 4.08, 55.93], [3.8, 4.96, 54.48], [-1.01, 3.39, 54.25], [3.72, 2.34, 52.92], [6.07, 0.61, 52.92], [4.44, 5.84, 52.97], [5.56, 2.38, 52.89], [6.22, 3.27, 51.45], [3.85, 5.01, 51.45], [6.13, 0.65, 49.95], [3.75, 2.4, 49.95], [-0.46, 4.13, 49.95], [3.21, 4.15, 49.95], [3.85, 5.01, 48.46], [6.22, 3.27, 48.45], [3.75, 2.39, 46.96], [6.13, 0.66, 46.96], [4.48, 5.88, 46.96], [5.59, 2.41, 46.96], [6.22, 3.27, 45.46], [3.85, 5.01, 45.46], [6.13, 0.65, 43.97], [3.75, 2.4, 43.97], [-0.46, 4.13, 43.97], [3.21, 4.15, 43.97], [3.85, 5.01, 42.47], [6.22, 3.27, 42.47], [3.75, 2.39, 40.98], [6.13, 0.66, 40.98], [4.48, 5.88, 40.98], [5.59, 2.41, 40.98], [6.22, 3.27, 39.48], [3.85, 5.01, 39.48], [6.14, 0.66, 38.04], [3.78, 2.47, 37.99], [-0.48, 4.05, 37.95], [3.21, 4.22, 37.96], [3.85, 5.06, 36.43], [6.25, 3.19, 36.41], [3.8, 2.39, 35.07], [6.24, 0.67, 34.79], [4.45, 5.86, 34.87], [5.62, 2.39, 34.86], [1.13, 1.25, 33.63], [1.03, 6.2, 56.59], [1.35, 4.0, 55.79], [-1.16, 5.83, 55.79], [4.27, 0.63, 55.89], [0.59, 0.6, 55.93], [1.24, 1.48, 54.48], [1.55, 6.87, 54.25], [-1.03, 5.83, 52.92], [1.32, 4.1, 52.92], [1.88, 2.35, 52.97], [0.81, 5.87, 52.89], [1.47, 6.76, 51.45], [1.29, 1.53, 51.45], [1.38, 4.14, 49.95], [-1.0, 5.89, 49.95], [4.29, 0.64, 49.95], [0.65, 0.67, 49.95], [1.28, 1.53, 48.46], [1.47, 6.76, 48.45], [-1.0, 5.88, 46.96], [1.38, 4.14, 46.96], [1.91, 2.39, 46.96], [0.84, 5.9, 46.96], [1.47, 6.76, 45.46], [1.29, 1.53, 45.46], [1.38, 4.14, 43.97], [-1.0, 5.89, 43.97], [4.29, 0.64, 43.97], [0.65, 0.67, 43.97], [1.28, 1.53, 42.47], [1.47, 6.76, 42.47], [-1.0, 5.88, 40.98], [1.38, 4.14, 40.98], [1.91, 2.39, 40.98], [0.84, 5.9, 40.98], [1.47, 6.76, 39.48], [1.29, 1.53, 39.48], [1.37, 4.12, 37.98], [-1.02, 5.81, 38.01], [4.32, 0.73, 38.05], [0.65, 0.6, 38.04], [1.33, 1.45, 36.56], [1.41, 6.76, 36.66], [-1.06, 5.92, 35.13], [1.37, 4.05, 35.36], [1.98, 2.27, 35.07], [0.73, 5.81, 35.31], [3.4, 4.66, 33.81]], "largest_force_eV_per_A": 0.042}, "notes_on_the_results": {"warnings": ["Cu₂CdSiTe₄'s bare levels, and so the dipole, are those of its partly filled plane, and may be far from a real surface's. So may the line-up, where the crystals hardly bond.", "Cu₂O's bare levels, and so the dipole, are those of its partly filled plane, and may be far from a real surface's. So may the line-up, where the crystals hardly bond.", "The joined cell has next to no gap in r²SCAN, so the offsets depend on how the states there are filled.", "Alone, the slab of Cu₂O has rearranged, moving an atom of Cu by 2.7 Å. Its bare levels are that slab's, and the work is measured against it.", "The joined cell is the search's own, and wasn't started again from the lower bare film, so it may not be the lowest. A lower one would have a higher work, and could have another line-up and dipole.", "The comparison with measurements had each search's own bare slabs and joined cell, so it doesn't test a work that is found this way."]}, "run_times": ["structure search with the learned potential PET-MAD and D3 (144 atoms): 346 s on 16 vCPUs (AMD EPYC).", "r²SCAN+rVV10 potentials and edges of a bulk crystal in our DFT code, 2 runs (6 to 8 atoms): 6 to 8 s each on 16 vCPUs (AMD EPYC).", "HSE06 band edges of a bulk crystal in our DFT code, 2 runs (6 to 8 atoms): 9 to 15 s each on 16 vCPUs (AMD EPYC).", "r²SCAN+rVV10 relaxation of a slab in our DFT code, 3 runs (48 to 144 atoms): 85 to 379 s each on 16 vCPUs (AMD EPYC, Intel Xeon).", "r²SCAN+rVV10 single point of a slab in our DFT code, 3 runs (48 to 144 atoms): 76 to 689 s each on 16 vCPUs (Intel Xeon).", "r²SCAN+rVV10 relaxation of the film that starts from the table's slab in our DFT code (96 atoms): 148 s on 16 vCPUs (Intel Xeon).", "r²SCAN+rVV10 single point of the film that starts from the table's slab in our DFT code (96 atoms): 255 s on 16 vCPUs (Intel Xeon).", "HSE06 band edges of Cu₂CdSiTe₄, at listed points and over the zone, in our DFT code (8 atoms): 31 s on 16 vCPUs (Intel Xeon).", "HSE06 band edges of Cu₂O, at listed points and over the zone, in our DFT code (6 atoms): 9 s on 16 vCPUs (AMD EPYC)."]}